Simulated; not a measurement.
{"formula": "Ta7Nb9", "space_group": "Pm-3m", "property": "orbital make-up of the electronic states", "method": {"name": "r²SCAN, with Löwdin's projections of the states", "program": "our DFT code", "known_error": "In our tests on 61 crystals, our DFT code and VASP agreed within 0.05 eV on a centre and 1 point on a share nine times in ten, but another choice of orbitals often changes a share by 10 to 60% of itself, and typically moves a centre by 0.1 eV, or by 0.3 for an early metal's d and 0.7 for a metal's p."}, "notes": ["Our DFT code projects the states on free atoms' orbitals, made orthogonal by Löwdin's method, and our own script averages over energy, so counts and shares are approximate.", "A shell's centre is the mean energy of the middle 80% of its filled states, over all its element's atoms, and its marks are the means around their 10% and 90% points. Its count includes its share of the bonds, so a formally empty shell has one too.", "Energies are from the Fermi level, and states are counted down to −17 eV. A shell may have gaps between its marks, so its centre is a mean and needn't be a level. Weight in a distant band can pull a mark far out, and the centre too.", "Densities of states are of both spins, and are converged to about 5%, except beside narrow peaks and in dips. Those at the Fermi level are averaged over about 0.1 eV, so beside a steep edge they take in its tail.", "The rest of the states lies in shells that aren't named, such as most elements' outer s, or in no orbital, as between the atoms. Most metals' empty p shells aren't projected on, so their neighbours' counts and shares take in part of that weight.", "These states are calculated without spin–orbit coupling, which would split Ta 5d."], "values": {"filled_shells": {"Ta 5d": {"electrons_per_atom": 3.9, "centre_eV": -1.63, "lower_mark_eV": -3.4, "upper_mark_eV": -0.3}, "Nb 4d": {"electrons_per_atom": 4.3, "centre_eV": -1.68, "lower_mark_eV": -3.5, "upper_mark_eV": -0.3}}, "states_at_the_fermi_level_per_eV_per_atom": 1.34, "mean_states_per_eV_per_atom_in_ranges_from_the_fermi_level": {"−1.5 to 0 eV": 1.52, "−0.3 to 0 eV": 1.68, "0 to 0.3 eV": 1.17, "0 to 1.5 eV": 0.63}, "shares_at_the_fermi_level_percent": {"Nb 4d": 49, "Ta 5d": 36, "the rest": 15}, "states_at_the_fermi_level_per_eV_per_atom_of_its_element": {"Ta 5d": 1.11, "Nb 4d": 1.16}}, "structure": {"cell": {"a": 6.611}, "sites": [["Ta", "1a", 0, 0, 0], ["Ta", "3c", 0, 0.5, 0.5], ["Ta", "3d", 0.5, 0, 0], ["Nb", "1b", 0.5, 0.5, 0.5], ["Nb", "8g", 0.2503, 0.2503, 0.2503]], "relaxed_in": "r²SCAN", "starting_structure": "a guess, made by putting other elements into another crystal's structure, and relaxing or resizing it with learned potentials"}, "ground_state": {"method": "r²SCAN", "program": "our DFT code", "energy_above_hull_meV_per_atom": 11, "magnetic_order": "none"}, "notes_on_the_results": {"notes": ["Within 1.5 eV of the Fermi level the density of states, per eV and atom and averaged over about 0.1 eV, is highest (2.01) at the lower end of that range. Within 1.5 eV of the Fermi level it is lowest (0.34) at +1.05 eV."]}, "run_times": {"this_property": ["Our DFT code, r²SCAN single point with density of states (16 atoms, 6×6×6 k-mesh, 10×10×10 k-mesh for the density of states): 18 s on 16 vCPUs (AMD EPYC)."]}}